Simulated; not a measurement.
{"material": "F-43m BP(110) on F-43m ZnTe(110)", "family": "junctions of semiconductors and insulators", "design": {"substrate": "ZnTe", "film": "BP", "fit": 1}, "method": "One abrupt interface between two stoichiometric slabs in vacuum, at 0 K, with the film strained to the substrate. Indices are on the axes of each space group's standard setting. Each crystal was relaxed beforehand in r²SCAN+rVV10 in VASP. The learned potential PET-MAD ranked its faces and endings, and with D3 chose the arrangement, and but for magnetic metals and some other magnets set the film's thinning and inner displacements and each slab's far face, which DFT holds as they are. r²SCAN+rVV10 in our DFT code (PAW, 480 eV, dipole correction) relaxed up to 6 Å on each side of the interface, and the same atoms of each slab alone, for up to three pairs of endings. The values are those of the pair with the highest work of separation less the cost of its two cuts, which is the potential's less what the bare slabs gain in DFT. Band edges are those of the unstrained bulk crystals in HSE06, plus any spin–orbit shift from r²SCAN in VASP, lined up by the atoms' potentials in each slab's middle, and followed to the interface along any field there.", "check_against_measurements": {"summary": "The valence offsets were compared with published measurements on 103 pairs, whatever face was measured, and the conduction offsets on 40, many of them derived from measured gaps. They were 0.91 and 0.93 eV off (root mean square). Half of the valence offsets were within 0.38 eV, but 19 missed by over 1 eV, and the worst by 3.9 eV. Sorted afterwards, those with a face that is said to be made neutral by a partly filled plane, or with a warning of a field, did no better than predicting no change, and those with a gap of over 6 eV were about 1.2 eV off. The work and the dipole are unchecked. About a fifth of the library was added after this comparison: most of its magnets, ordered alloys and semimetals, every crystal of over 24 atoms, and those with Pr, Nd or a noble gas.", "properties": {"valence offset": {"bar": "missed, with a mean error in a change of 0.92 eV, against a bar of 0.35 and 1.76 for predicting no change", "least_change_taken_as_resolved": "0.95 eV"}, "conduction offset": {"bar": "missed, with a mean error in a change of 0.70 eV, against a bar of 0.35 and 1.42 for predicting no change", "least_change_taken_as_resolved": "0.95 eV"}}}, "known_limit": "Our DFT code often warns that a k-mesh, which is shifted off Γ, lacks the crystal's symmetry. For 107 bulk crystals with that warning, the HSE06 gaps were within 0.1 eV of VASP's. Its effect on the slabs is untested.", "warnings": ["Nothing tests how far the two crystals would react in time, or whether this interface could be grown. Other faces, endings or oxygen contents can give very different values."], "caution": "Some of these results are doubtful; see the notes after them.", "substrate": {"formula": "ZnTe", "space_group": "F-43m", "lattice_lengths_A": [6.085, 6.085, 6.085], "face": "(110)", "cells_in_the_ending": 1, "outer_planes_before_relaxing": "ZnTe, ZnTe at 2.2 Å", "on_the_relaxed_bare_face": "each element's outermost atom lies at a depth of 0.0 Å for Te and 0.7 Å for Zn", "hse06_gap_eV": 2.03, "r2scan_rvv10_gap_without_spin_orbit_coupling_eV": 1.83, "spin_orbit_coupling_included": true, "bare_ionisation_energy_eV": 5.37, "bare_electron_affinity_eV": 3.34}, "film": {"formula": "BP", "space_group": "F-43m", "lattice_lengths_A": [4.527, 4.527, 4.527], "face": "(110)", "cells_in_the_ending": 1, "outer_planes_before_relaxing": "BP, BP at 1.6 Å", "on_the_relaxed_bare_face": "each element's outermost atom lies at a depth of 0.0 Å for P and 0.5 Å for B", "note": "The lattice lengths are the unstrained crystal's, and the bare levels the strained film's.", "hse06_gap_eV": 1.95, "r2scan_rvv10_gap_without_spin_orbit_coupling_eV": 1.38, "spin_orbit_coupling_included": false, "bare_ionisation_energy_eV": 5.68, "bare_electron_affinity_eV": 3.73}, "fit": "2 cells of BP(110) on 1 of ZnTe(110), with [001] along [1-10], in 26.2 Å² and 74 atoms; the film is strained by −5.0% and −5.0% in the plane and +1.9% along its normal", "values": {"valence_offset_eV": 0.52, "conduction_offset_eV": 0.44, "work_of_separation_J_per_m2": 0.72, "shortest_distance_across_A": 2.33, "interface_dipole_eV": 0.82, "alignment": "staggered (type II), with the lower conduction edge in ZnTe and the higher valence edge in BP"}, "standard_errors": {}, "definitions": {"valence_offset_eV": "The film's valence edge less the substrate's.", "conduction_offset_eV": "The film's conduction edge less the substrate's.", "work_of_separation_J_per_m2": "The energy to part the interface into two relaxed slabs, with the film still strained.", "shortest_distance_across_A": "The shortest distance between an atom of the substrate and one of the film.", "interface_dipole_eV": "How far joining raises the film's levels against the substrate's, from where a common vacuum level puts them."}, "search": ["the learned potential PET-MAD, with D3's dispersion, relaxed 32 placings, and has a work of separation of 0.77 J/m² for this one", "ZnTe ends, before relaxing and in one cell of its face, in ZnTe, ZnTe at 2.2 Å", "BP ends, before relaxing and in one cell of its face, in BP, BP at 1.6 Å"], "other_endings": [], "bonding": "shortest distance across 2.33 Å (P–Zn, the film's atom first); contacts within 1.17 times their covalent radii and 0.7 Å of both atoms' shortest: P–Zn 3.8 per nm² at 2.33 Å, B–Te 3.8 per nm² at 2.38 Å", "structure": {"cell_A": [[4.303, 0.0, 0.0], [0.0, 6.085, 0.0], [0.0, 0.0, 56.0]], "symbols": "Zn Te Zn Te Zn Te Zn Te Zn Te Zn Te Zn Te Zn Te Zn Te B P B P B P B P B P B P B P B P B P B P B P B P B P B P B P B P B P B P B P B P B P B P B P B P B P B P B P B P", "substrate_atoms": 18, "positions_from_the_learned_potential_A": [[4.3, 5.62, 8.24], [2.15, 4.4, 7.51], [2.15, 3.06, 9.77], [4.3, 1.53, 9.87], [0.0, 6.07, 12.02], [2.15, 4.55, 11.98], [2.15, 3.04, 14.14], [0.0, 1.52, 14.14], [0.0, 0.0, 16.3], [2.15, 4.56, 16.3], [2.15, 3.04, 18.45], [0.0, 1.52, 18.45], [0.0, 6.08, 20.57], [2.15, 4.57, 20.61], [2.14, 2.99, 22.71], [4.3, 1.54, 22.7], [4.29, 6.08, 24.73], [2.2, 4.59, 24.8], [3.46, 2.99, 47.95], [2.52, 1.47, 48.49], [1.6, 1.47, 46.67], [0.49, 2.99, 46.63], [3.76, 2.99, 44.98], [2.64, 1.47, 45.01], [1.6, 1.47, 43.37], [0.49, 2.99, 43.37], [3.75, 2.99, 41.74], [2.64, 1.47, 41.74], [1.6, 1.47, 40.11], [0.49, 2.99, 40.11], [3.75, 2.99, 38.48], [2.64, 1.47, 38.48], [1.6, 1.47, 36.85], [0.49, 2.99, 36.85], [3.75, 2.99, 35.22], [2.64, 1.47, 35.22], [1.6, 1.47, 33.59], [0.49, 2.99, 33.59], [3.75, 2.99, 31.96], [2.65, 1.46, 31.97], [1.59, 1.47, 30.37], [0.49, 2.99, 30.33], [3.77, 2.98, 28.7], [2.65, 1.48, 28.76], [1.37, 1.52, 27.41], [0.36, 2.98, 26.93], [3.46, 6.03, 47.95], [2.52, 4.51, 48.49], [1.6, 4.51, 46.67], [0.49, 6.03, 46.63], [3.76, 6.03, 44.98], [2.64, 4.51, 45.01], [1.6, 4.51, 43.37], [0.49, 6.03, 43.37], [3.75, 6.03, 41.74], [2.64, 4.51, 41.74], [1.6, 4.51, 40.11], [0.49, 6.03, 40.11], [3.75, 6.03, 38.48], [2.64, 4.51, 38.48], [1.6, 4.51, 36.85], [0.49, 6.03, 36.85], [3.75, 6.03, 35.22], [2.64, 4.51, 35.22], [1.6, 4.51, 33.59], [0.49, 6.03, 33.59], [3.75, 6.03, 31.96], [2.64, 4.51, 31.95], [1.61, 4.51, 30.31], [0.48, 6.02, 30.32], [3.73, 6.03, 28.7], [2.64, 4.49, 28.63], [1.52, 4.48, 27.05], [0.45, 6.05, 27.02]], "relaxed_positions_A": [[4.3, 5.62, 8.24], [2.15, 4.4, 7.51], [2.15, 3.06, 9.77], [4.3, 1.53, 9.87], [0.0, 6.07, 12.02], [2.15, 4.55, 11.98], [2.15, 3.04, 14.14], [0.0, 1.52, 14.14], [0.0, 0.0, 16.3], [2.15, 4.56, 16.3], [2.15, 3.04, 18.45], [0.0, 1.52, 18.45], [-0.01, 6.07, 20.58], [2.14, 4.56, 20.6], [2.12, 2.99, 22.72], [4.27, 1.54, 22.7], [4.22, 6.1, 24.76], [2.14, 4.61, 24.76], [3.49, 2.98, 47.97], [2.54, 1.46, 48.51], [1.63, 1.46, 46.69], [0.51, 2.98, 46.64], [3.78, 2.99, 45.0], [2.67, 1.47, 45.03], [1.63, 1.46, 43.39], [0.52, 2.98, 43.39], [3.78, 2.98, 41.76], [2.67, 1.46, 41.76], [1.63, 1.46, 40.13], [0.52, 2.98, 40.13], [3.78, 2.98, 38.5], [2.67, 1.46, 38.5], [1.63, 1.46, 36.86], [0.52, 2.98, 36.86], [3.78, 2.98, 35.23], [2.67, 1.46, 35.23], [1.63, 1.46, 33.6], [0.52, 2.98, 33.6], [3.78, 2.99, 31.98], [2.67, 1.46, 31.99], [1.61, 1.46, 30.38], [0.52, 2.99, 30.34], [3.79, 2.98, 28.71], [2.67, 1.48, 28.76], [1.38, 1.53, 27.41], [0.35, 2.97, 26.91], [3.49, 6.03, 47.97], [2.54, 4.5, 48.51], [1.63, 4.51, 46.69], [0.51, 6.03, 46.64], [3.78, 6.03, 45.0], [2.67, 4.51, 45.03], [1.63, 4.51, 43.39], [0.52, 6.03, 43.39], [3.78, 6.03, 41.76], [2.67, 4.5, 41.76], [1.63, 4.51, 40.13], [0.52, 6.03, 40.13], [3.78, 6.03, 38.5], [2.67, 4.5, 38.5], [1.63, 4.51, 36.86], [0.52, 6.03, 36.86], [3.78, 6.03, 35.23], [2.67, 4.5, 35.23], [1.63, 4.51, 33.6], [0.52, 6.03, 33.6], [3.78, 6.02, 31.97], [2.67, 4.51, 31.96], [1.63, 4.51, 30.32], [0.51, 6.02, 30.33], [3.74, 6.03, 28.71], [2.65, 4.49, 28.65], [1.52, 4.47, 27.06], [0.47, 6.06, 27.03]], "largest_force_eV_per_A": 0.021}, "notes_on_the_results": {"warnings": ["In the slab of BP, the elements' potentials have shifted from the bulk's by amounts that differ by 0.29 eV, and their mean places its edges.", "Alone, the slab of BP has states deep in its gap, as a face that isn't fully reconstructed does. Its bare levels, the dipole and the work may therefore be far from a real surface's, and so may the line-up where the crystals hardly bond."]}, "run_times": ["structure search with the learned potential PET-MAD and D3 (74 atoms): 174 s on 16 vCPUs (AMD EPYC).", "r²SCAN+rVV10 potentials and edges of a bulk crystal in our DFT code, 2 runs (2 atoms): 4 to 6 s each on 16 vCPUs (AMD EPYC, Intel Xeon).", "HSE06 band edges of a bulk crystal in our DFT code, 2 runs (2 atoms): 7 to 26 s each on 16 vCPUs (Intel Xeon).", "r²SCAN+rVV10 relaxation of a slab in our DFT code, 3 runs (18 to 74 atoms): 13 to 89 s each on 16 vCPUs (AMD EPYC).", "r²SCAN+rVV10 single point of a slab in our DFT code, 3 runs (18 to 74 atoms): 9 to 48 s each on 16 vCPUs (AMD EPYC)."]}